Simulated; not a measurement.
{"material": "P6₃/mmc MoSe₂(0001) on Cm ScAl₃N₄(010) [wurtzite (11-20)]", "family": "junctions of semiconductors and insulators", "design": {"substrate": "ScAl3N4", "film": "MoSe2", "fit": 1}, "method": "One abrupt interface between two stoichiometric slabs in vacuum, at 0 K, with the film strained to the substrate. Indices are on the axes of each space group's standard setting. Each crystal was relaxed beforehand in r²SCAN+rVV10 in VASP. The learned potential PET-MAD ranked its faces and endings, and with D3 chose the arrangement, and but for magnetic metals and some other magnets set the film's thinning and inner displacements and each slab's far face, which DFT holds as they are. r²SCAN+rVV10 in our DFT code (PAW, 480 eV, dipole correction) relaxed up to 6 Å on each side of the interface, and the same atoms of each slab alone, for up to three pairs of endings. The values are those of the pair with the highest work of separation less the cost of its two cuts, which is the potential's less what the bare slabs gain in DFT. Band edges are those of the unstrained bulk crystals in HSE06, plus any spin–orbit shift from r²SCAN in VASP, lined up by the atoms' potentials in each slab's middle, and followed to the interface along any field there.", "check_against_measurements": {"summary": "The valence offsets were compared with published measurements on 103 pairs, whatever face was measured, and the conduction offsets on 40, many of them derived from measured gaps. They were 0.91 and 0.93 eV off (root mean square). Half of the valence offsets were within 0.38 eV, but 19 missed by over 1 eV, and the worst by 3.9 eV. Sorted afterwards, those with a face that is said to be made neutral by a partly filled plane, or with a warning of a field, did no better than predicting no change, and those with a gap of over 6 eV were about 1.2 eV off. The work and the dipole are unchecked. About a fifth of the library was added after this comparison: most of its magnets, ordered alloys and semimetals, every crystal of over 24 atoms, and those with Pr, Nd or a noble gas.", "properties": {"valence offset": {"bar": "missed, with a mean error in a change of 0.92 eV, against a bar of 0.35 and 1.76 for predicting no change", "least_change_taken_as_resolved": "0.95 eV"}, "conduction offset": {"bar": "missed, with a mean error in a change of 0.70 eV, against a bar of 0.35 and 1.42 for predicting no change", "least_change_taken_as_resolved": "0.95 eV"}}}, "known_limit": "Our DFT code often warns that a k-mesh, which is shifted off Γ, lacks the crystal's symmetry. For 107 bulk crystals with that warning, the HSE06 gaps were within 0.1 eV of VASP's. Its effect on the slabs is untested.", "warnings": ["ScAl₃N₄ is a small ordered cell, which stands for a crystal whose mixed atoms are usually disordered. Its gap and band edges may differ from a random one's by a few tenths of an eV.", "Nothing tests how far the two crystals would react in time, or whether this interface could be grown. Other faces, endings or oxygen contents can give very different values."], "substrate": {"formula": "ScAl3N4", "space_group": "Cm", "lattice_lengths_A": [11.554, 3.202, 5.592], "face": "(010)", "cells_in_the_ending": 1, "outer_planes_before_relaxing": "ScAl₃N₄, ScAl₃N₄ at 1.6 Å", "on_the_relaxed_bare_face": "each element's outermost atom lies at a depth of 0.0 Å for Sc, 0.1 Å for N and 0.4 Å for Al", "hse06_gap_eV": 5.04, "r2scan_rvv10_gap_without_spin_orbit_coupling_eV": 4.23, "spin_orbit_coupling_included": false, "bare_ionisation_energy_eV": 6.02, "bare_electron_affinity_eV": 0.98}, "film": {"formula": "MoSe2", "space_group": "P6_3/mmc", "lattice_lengths_A": [3.31, 3.31, 13.126], "face": "(0001)", "cells_in_the_ending": 1, "outer_planes_before_relaxing": "Se, Mo at 1.7 Å", "on_the_relaxed_bare_face": "each element's outermost atom lies at a depth of 0.0 Å for Se and 1.7 Å for Mo", "note": "The lattice lengths are the unstrained crystal's, and the bare levels the strained film's.", "hse06_gap_eV": 1.4, "r2scan_rvv10_gap_without_spin_orbit_coupling_eV": 1.0, "spin_orbit_coupling_included": true, "bare_ionisation_energy_eV": 5.38, "bare_electron_affinity_eV": 3.98}, "fit": "6 cells of MoSe₂(0001) on 1 of ScAl₃N₄(010), with [1-100] along [001], in 56.5 Å² and 168 atoms; the film is strained by +1.8% and −2.5% in the plane and +0.4% along its normal", "values": {"valence_offset_eV": 0.81, "conduction_offset_eV": -2.83, "work_of_separation_J_per_m2": 0.43, "shortest_distance_across_A": 3.01, "interface_dipole_eV": 0.16, "alignment": "straddling (type I), with the lower conduction edge in MoSe₂ and the higher valence edge in MoSe₂"}, "standard_errors": {}, "definitions": {"valence_offset_eV": "The film's valence edge less the substrate's.", "conduction_offset_eV": "The film's conduction edge less the substrate's.", "work_of_separation_J_per_m2": "The energy to part the interface into two relaxed slabs, with the film still strained.", "shortest_distance_across_A": "The shortest distance between an atom of the substrate and one of the film.", "interface_dipole_eV": "How far joining raises the film's levels against the substrate's, from where a common vacuum level puts them."}, "search": ["the learned potential PET-MAD, with D3's dispersion, relaxed 32 placings, and has a work of separation of 0.52 J/m² for this one", "ScAl₃N₄ ends, before relaxing and in one cell of its face, in ScAl₃N₄, ScAl₃N₄ at 1.6 Å", "MoSe₂ ends, before relaxing and in one cell of its face, in Se, Mo at 1.7 Å", "ScAl₃N₄'s indices are on its ordered cell's axes, and its (010) is the (11-20) face of its parent wurtzite"], "other_endings": [], "bonding": "shortest distance across 3.01 Å (Se–Sc, the film's atom first); contacts within 1.17 times their covalent radii and 0.7 Å of both atoms' shortest: Se–Sc 3.5 per nm² at 3.01–3.25 Å", "structure": {"cell_A": [[5.592, 0.0, 0.0], [0.0, 10.111, 0.0], [0.0, 0.0, 57.6]], "symbols": "Sc Al Al Al N N N N Sc Al Al Al N N N N Sc Al Al Al N N N N Sc Al Al Al N N N N Sc Al Al Al N N N N Sc Al Al Al N N N N Sc Al Al Al N N N N Sc Al Al Al N N N N Sc Al Al Al N N N N Sc Al Al Al N N N N Sc Al Al Al N N N N Sc Al Al Al N N N N Se Mo Se Se Mo Se Se Mo Se Se Mo Se Se Mo Se Se Mo Se Se Mo Se Se Mo Se Se Mo Se Se Mo Se Se Mo Se Se Mo Se Se Mo Se Se Mo Se Se Mo Se Se Mo Se Se Mo Se Se Mo Se Se Mo Se Se Mo Se Se Mo Se Se Mo Se Se Mo Se Se Mo Se", "substrate_atoms": 96, "positions_from_the_learned_potential_A": [[2.72, 4.99, 6.93], [4.48, 2.71, 7.5], [3.01, 0.13, 7.38], [4.41, 7.66, 7.41], [4.64, 4.47, 7.21], [2.86, 1.93, 7.29], [4.55, 9.41, 7.01], [2.78, 6.93, 7.29], [0.03, 10.06, 8.6], [1.87, 7.6, 8.74], [5.57, 5.1, 8.7], [1.83, 2.55, 8.75], [2.0, 9.51, 8.74], [0.0, 7.06, 8.76], [1.73, 4.41, 8.62], [0.01, 2.03, 8.8], [2.77, 5.04, 10.28], [4.69, 2.62, 10.39], [2.84, 0.04, 10.35], [4.64, 7.6, 10.37], [4.78, 4.52, 10.34], [2.82, 2.01, 10.35], [4.58, 9.48, 10.28], [2.78, 7.12, 10.37], [0.0, 10.11, 11.93], [1.91, 7.68, 11.93], [0.04, 5.11, 11.93], [1.86, 2.54, 11.93], [2.0, 9.58, 11.93], [0.04, 7.07, 11.93], [1.76, 4.41, 11.93], [0.0, 2.08, 11.93], [2.8, 5.05, 13.53], [4.7, 2.63, 13.53], [2.83, 0.05, 13.53], [4.66, 7.6, 13.53], [4.79, 4.53, 13.53], [2.84, 2.01, 13.53], [4.55, 9.47, 13.53], [2.8, 7.13, 13.53], [0.0, 10.11, 15.13], [1.91, 7.68, 15.13], [0.04, 5.11, 15.13], [1.86, 2.54, 15.13], [2.0, 9.58, 15.13], [0.04, 7.07, 15.13], [1.76, 4.41, 15.13], [0.0, 2.08, 15.13], [2.8, 5.05, 16.74], [4.7, 2.63, 16.74], [2.83, 0.05, 16.74], [4.66, 7.6, 16.74], [4.79, 4.53, 16.74], [2.84, 2.01, 16.74], [4.55, 9.47, 16.74], [2.8, 7.13, 16.74], [0.0, 10.11, 18.34], [1.91, 7.68, 18.34], [0.04, 5.11, 18.34], [1.86, 2.54, 18.34], [2.0, 9.58, 18.34], [0.04, 7.07, 18.34], [1.76, 4.41, 18.34], [0.0, 2.08, 18.34], [2.79, 5.04, 19.96], [4.69, 2.61, 19.91], [2.84, 0.04, 19.93], [4.65, 7.61, 19.92], [4.78, 4.52, 19.93], [2.83, 2.01, 19.92], [4.57, 9.48, 19.97], [2.8, 7.12, 19.9], [5.57, 10.08, 21.64], [1.89, 7.66, 21.46], [0.03, 5.09, 21.53], [1.83, 2.53, 21.49], [1.98, 9.56, 21.5], [0.02, 7.06, 21.5], [1.76, 4.41, 21.6], [5.57, 2.05, 21.48], [2.8, 5.0, 23.27], [4.66, 2.54, 23.09], [2.77, 0.02, 23.15], [4.62, 7.59, 23.13], [4.78, 4.45, 23.12], [2.8, 1.98, 23.09], [4.5, 9.44, 23.27], [2.8, 7.07, 23.05], [5.49, 10.07, 24.96], [1.67, 7.73, 24.35], [0.17, 5.13, 24.53], [1.63, 2.59, 24.44], [1.78, 9.5, 24.58], [0.06, 6.93, 24.55], [1.75, 4.34, 24.86], [5.59, 1.88, 24.51], [0.54, 6.4, 50.67], [5.22, 4.71, 49.02], [0.54, 6.4, 47.36], [5.21, 4.71, 44.06], [0.53, 6.39, 42.4], [5.21, 4.71, 40.74], [0.55, 6.39, 37.48], [5.22, 4.71, 35.82], [0.55, 6.39, 34.16], [5.19, 4.75, 30.82], [0.53, 6.43, 29.17], [5.21, 4.73, 27.52], [0.54, 9.77, 50.67], [5.22, 8.08, 49.02], [0.54, 9.77, 47.36], [5.21, 8.08, 44.06], [0.53, 9.77, 42.4], [5.21, 8.08, 40.74], [0.55, 9.77, 37.48], [5.22, 8.08, 35.82], [0.55, 9.76, 34.16], [5.2, 8.07, 30.89], [0.53, 9.79, 29.29], [5.19, 8.16, 27.59], [3.33, 8.08, 50.67], [2.42, 6.4, 49.02], [3.33, 8.08, 47.36], [2.41, 6.39, 44.06], [3.33, 8.08, 42.4], [2.41, 6.4, 40.74], [3.34, 8.08, 37.48], [2.43, 6.39, 35.82], [3.34, 8.08, 34.16], [2.39, 6.4, 30.84], [3.31, 8.11, 29.24], [2.41, 6.46, 27.52], [0.54, 3.03, 50.67], [5.22, 1.34, 49.02], [0.54, 3.03, 47.36], [5.21, 1.34, 44.06], [0.53, 3.02, 42.4], [5.21, 1.34, 40.74], [0.55, 3.02, 37.48], [5.22, 1.34, 35.82], [0.55, 3.02, 34.16], [5.22, 1.4, 30.91], [0.54, 3.06, 29.19], [5.18, 1.33, 27.64], [3.33, 1.34, 50.67], [2.42, 9.77, 49.02], [3.33, 1.34, 47.36], [2.41, 9.76, 44.06], [3.33, 1.34, 42.4], [2.41, 9.77, 40.74], [3.34, 1.34, 37.48], [2.43, 9.76, 35.82], [3.34, 1.34, 34.16], [2.42, 9.78, 30.94], [3.31, 1.36, 29.29], [2.4, 9.81, 27.63], [3.33, 4.71, 50.67], [2.42, 3.03, 49.02], [3.33, 4.71, 47.36], [2.41, 3.02, 44.06], [3.33, 4.71, 42.4], [2.41, 3.03, 40.74], [3.34, 4.71, 37.48], [2.43, 3.02, 35.82], [3.34, 4.71, 34.16], [2.4, 3.09, 30.87], [3.31, 4.74, 29.16], [2.42, 2.99, 27.56]], "relaxed_positions_A": [[2.72, 4.99, 6.93], [4.48, 2.71, 7.5], [3.01, 0.13, 7.38], [4.41, 7.66, 7.41], [4.64, 4.47, 7.21], [2.86, 1.93, 7.29], [4.55, 9.41, 7.01], [2.78, 6.93, 7.29], [0.03, 10.06, 8.6], [1.87, 7.6, 8.74], [5.57, 5.1, 8.7], [1.83, 2.55, 8.75], [2.0, 9.51, 8.74], [0.0, 7.06, 8.76], [1.73, 4.41, 8.62], [0.01, 2.03, 8.8], [2.77, 5.04, 10.28], [4.69, 2.62, 10.39], [2.84, 0.04, 10.35], [4.64, 7.6, 10.37], [4.78, 4.52, 10.34], [2.82, 2.01, 10.35], [4.58, 9.48, 10.28], [2.78, 7.12, 10.37], [0.0, 10.11, 11.93], [1.91, 7.68, 11.93], [0.04, 5.11, 11.93], [1.86, 2.54, 11.93], [2.0, 9.58, 11.93], [0.04, 7.07, 11.93], [1.76, 4.41, 11.93], [0.0, 2.08, 11.93], [2.8, 5.05, 13.53], [4.7, 2.63, 13.53], [2.83, 0.05, 13.53], [4.66, 7.6, 13.53], [4.79, 4.53, 13.53], [2.84, 2.01, 13.53], [4.55, 9.47, 13.53], [2.8, 7.13, 13.53], [0.0, 10.11, 15.13], [1.91, 7.68, 15.13], [0.04, 5.11, 15.13], [1.86, 2.54, 15.13], [2.0, 9.58, 15.13], [0.04, 7.07, 15.13], [1.76, 4.41, 15.13], [0.0, 2.08, 15.13], [2.8, 5.05, 16.74], [4.7, 2.63, 16.74], [2.83, 0.05, 16.74], [4.66, 7.6, 16.74], [4.79, 4.53, 16.74], [2.84, 2.01, 16.74], [4.55, 9.47, 16.74], [2.8, 7.13, 16.74], [0.0, 10.11, 18.34], [1.91, 7.68, 18.34], [0.04, 5.11, 18.34], [1.86, 2.54, 18.34], [2.0, 9.58, 18.34], [0.04, 7.07, 18.34], [1.76, 4.41, 18.34], [0.0, 2.08, 18.34], [2.79, 5.03, 19.96], [4.7, 2.61, 19.92], [2.84, 0.05, 19.93], [4.66, 7.61, 19.92], [4.79, 4.52, 19.93], [2.83, 2.02, 19.93], [4.57, 9.49, 19.98], [2.81, 7.11, 19.91], [5.58, 10.08, 21.65], [1.89, 7.66, 21.46], [0.03, 5.1, 21.53], [1.83, 2.54, 21.49], [1.98, 9.56, 21.5], [0.02, 7.07, 21.51], [1.77, 4.42, 21.61], [5.58, 2.04, 21.48], [2.81, 5.0, 23.27], [4.66, 2.54, 23.09], [2.77, 0.03, 23.15], [4.61, 7.59, 23.13], [4.78, 4.45, 23.13], [2.8, 1.99, 23.09], [4.49, 9.45, 23.28], [2.79, 7.07, 23.06], [5.47, 10.07, 24.97], [1.66, 7.74, 24.35], [0.17, 5.14, 24.54], [1.63, 2.58, 24.44], [1.77, 9.51, 24.59], [0.05, 6.94, 24.56], [1.75, 4.33, 24.88], [5.59, 1.87, 24.52], [0.52, 6.42, 50.64], [5.19, 4.73, 48.98], [0.52, 6.42, 47.32], [5.19, 4.73, 44.02], [0.51, 6.42, 42.36], [5.19, 4.73, 40.7], [0.52, 6.42, 37.44], [5.2, 4.73, 35.78], [0.52, 6.41, 34.12], [5.19, 4.74, 30.84], [0.52, 6.42, 29.18], [5.2, 4.72, 27.52], [0.52, 9.79, 50.64], [5.19, 8.1, 48.98], [0.52, 9.79, 47.32], [5.19, 8.1, 44.02], [0.51, 9.79, 42.36], [5.19, 8.1, 40.7], [0.52, 9.79, 37.44], [5.2, 8.1, 35.78], [0.52, 9.78, 34.12], [5.21, 8.06, 30.91], [0.53, 9.78, 29.3], [5.19, 8.15, 27.58], [3.31, 8.1, 50.64], [2.4, 6.42, 48.98], [3.31, 8.1, 47.32], [2.39, 6.41, 44.02], [3.31, 8.1, 42.36], [2.39, 6.42, 40.7], [3.32, 8.1, 37.44], [2.4, 6.41, 35.78], [3.32, 8.1, 34.12], [2.39, 6.39, 30.86], [3.32, 8.11, 29.26], [2.41, 6.45, 27.53], [0.52, 3.05, 50.64], [5.19, 1.36, 48.98], [0.52, 3.05, 47.32], [5.19, 1.36, 44.02], [0.51, 3.04, 42.36], [5.19, 1.36, 40.7], [0.52, 3.04, 37.44], [5.2, 1.36, 35.78], [0.52, 3.04, 34.12], [5.22, 1.39, 30.94], [0.53, 3.04, 29.21], [5.18, 1.32, 27.64], [3.31, 1.36, 50.64], [2.4, 9.79, 48.98], [3.31, 1.36, 47.32], [2.39, 9.78, 44.02], [3.31, 1.36, 42.36], [2.39, 9.79, 40.7], [3.32, 1.36, 37.44], [2.4, 9.78, 35.78], [3.32, 1.36, 34.12], [2.42, 9.77, 30.96], [3.32, 1.35, 29.31], [2.41, 9.8, 27.64], [3.31, 4.73, 50.64], [2.4, 3.05, 48.98], [3.31, 4.73, 47.32], [2.39, 3.04, 44.02], [3.31, 4.73, 42.36], [2.39, 3.05, 40.7], [3.32, 4.73, 37.44], [2.4, 3.04, 35.78], [3.32, 4.73, 34.12], [2.39, 3.08, 30.89], [3.31, 4.73, 29.18], [2.41, 2.99, 27.57]], "largest_force_eV_per_A": 0.048}, "run_times": ["structure search with the learned potential PET-MAD and D3 (168 atoms): 354 s on 16 vCPUs (AMD EPYC).", "r²SCAN+rVV10 potentials and edges of a bulk crystal in our DFT code, 2 runs (6 to 8 atoms): 4 to 5 s each on 16 vCPUs (AMD EPYC).", "HSE06 band edges of a bulk crystal in our DFT code, 2 runs (6 to 8 atoms): 8 to 9 s each on 16 vCPUs (AMD EPYC).", "r²SCAN+rVV10 relaxation of a slab in our DFT code, 3 runs (72 to 168 atoms): 51 to 541 s each on 16 vCPUs (AMD EPYC, Intel Xeon).", "r²SCAN+rVV10 single point of a slab in our DFT code, 3 runs (72 to 168 atoms): 22 to 302 s each on 16 vCPUs (AMD EPYC, Intel Xeon)."]}